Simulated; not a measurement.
{"subject": "Segregation of Si to the Σ5 (310)[001] symmetric tilt boundary of Ir (fcc)", "series": ["Guests at the Σ5 (310)[001] symmetric tilt boundary of Ir (fcc), in which the guest changes", "Si at the grain boundaries of Ir (fcc), in which the boundary changes", "Si at the Σ5 (310)[001] symmetric tilt boundary of fcc metals, in which the host changes"], "method": "Plane-wave PAW r²SCAN, at a cutoff of 570 eV, with no spin–orbit coupling, zero-point energy or entropy. The periodic cell has 176 sites and one guest for every 0.94 nm² of the boundary, 9.8 Å from its images. Its size is fixed, and its second boundary, whose atoms are held, is 13.8 Å away. The learned potential PET-MAD proposed forms at the boundary from 52 starts. r²SCAN relaxed 8 of those forms, mostly the likeliest to be lowest. The perfect crystal, in a cell of 108 sites, was searched likewise. The starts had the guest both on sites and in holes, and an atom that it replaces goes to the perfect crystal. A guest beside a vacancy wasn't tried, and a large one may lie lower there. Relaxations ran to 0.015 eV/Å, looser than the program's default, on 4 k-points with a Gaussian smearing of 0.25 eV. Each energy is a single point on 23 k-points, at a smearing of 0.15 eV, with a search for lower electronic states, extrapolated to no smearing. In those the program solves a few k-points and interpolates to the rest, which isn't its default, and the search's trials take a coarser mesh. The other cells' meshes are about as dense. The other methods are such single points on r²SCAN's lowest structures, scaled to their own volume of Ir: PBEsol (330 eV, lengths × 0.9959) and RPBE (330 eV, lengths × 1.011). Neighbours are an element's atoms up to 1.25 times as far as its nearest. A segregation energy is a form's energy less that of the guest's lowest form in the perfect crystal, so a negative one means that the boundary binds it. Whether the guest would dissolve or precipitate isn't tested.", "known_errors": "In our tests on 14 cases in metals, twice the area moved the lowest segregation energy by 0.04 eV on average (6% of the mean size, and at most 0.20 eV), and the change in the work of separation by 0.05 eV on average (5% of the mean size, and at most 0.39 eV). Harder searches on other potentials found a form over 0.05 eV lower, in the bulk or at the boundary, in none of 40 random cases, and on the faces in 1 of 40.", "lab_check": "This sort missed its lab check, of segregation energies in metals. Differences between guests' enthalpies in one metal were off by 0.43 eV, or 139% of their measured size. The median of three of our higher-energy boundaries stood for a polycrystal. Ours is the lowest site's energy at 0 K, while a measurement is made hot, and averages over many sites.", "clean_boundary": {"method": "r²SCAN", "crystal": "fcc", "sigma": 5, "disorientation_deg": 36.87, "energy_J_m2": 1.66, "excess_volume_A": 0.41, "work_of_separation_J_m2": 5.01, "roomiest_hole_radius_A": 2.13, "roomiest_hole_radius_in_the_bulk_A": 1.92, "repeat_in_coincidence_cells": 1, "found_by": "A search of 1,660 trials on interatomic potentials, ranked by the learned PET-MAD, varied the grains' slide, the boundary's number of atoms and its repeat, at the crystal's composition. r²SCAN relaxed the lowest candidates, and this is the lowest of those that ended soundly, or the simplest that ties with it."}, "in_the_perfect_crystal": [{"form": "in place of Ir", "r²SCAN": {"site_without_the_guest": {"neighbours": "12 Ir at a mean 2.72 Å", "Voronoi_volume_A3": 14.2}, "guest_to_neighbours_A": {"Ir": [2.7, 2.7, 2.7, 2.7, 2.7, 2.7, 2.7, 2.7, 2.7, 2.7, 2.7, 2.7]}, "guest_Voronoi_volume_A3": 13.9, "largest_move_of_the_host_A": 0.02, "guest_Bader_charge_e": 1.0}}], "at_the_boundary": [{"form": "interstitial, 0.8 Å from the plane", "such_places_per_nm2": 8.56, "r²SCAN": {"nearest_site_of_the_clean_cell_A": 1.65, "guest_to_neighbours_A": {"Ir": [2.33, 2.33, 2.39, 2.41, 2.49, 2.49, 2.57, 2.82]}, "guest_Voronoi_volume_A3": 13.0, "largest_move_of_the_host_A": 1.31, "guest_Bader_charge_e": 1.76, "segregation_energy_eV": -0.91}}, {"form": "in place of Ir, 1.8 Å from the plane", "such_places_per_nm2": 8.56, "r²SCAN": {"site_without_the_guest": {"neighbours": "10 Ir at a mean 2.67 Å", "Voronoi_volume_A3": 14.9}, "guest_to_neighbours_A": {"Ir": [2.39, 2.53, 2.53, 2.54, 2.61, 2.62, 2.75, 2.76, 2.77, 2.77]}, "guest_Voronoi_volume_A3": 14.1, "largest_move_of_the_host_A": 0.2, "guest_Bader_charge_e": 1.26, "segregation_energy_eV": -0.89}}, {"form": "interstitial, 0.7 Å from the plane", "such_places_per_nm2": 8.56, "r²SCAN": {"nearest_site_of_the_clean_cell_A": 2.04, "guest_to_neighbours_A": {"Ir": [2.23, 2.31, 2.34, 2.36, 2.36, 2.56, 2.57]}, "guest_Voronoi_volume_A3": 11.7, "largest_move_of_the_host_A": 0.22, "guest_Bader_charge_e": 2.0, "segregation_energy_eV": -0.71}}, {"form": "in place of Ir, 0.6 Å from the plane", "such_places_per_nm2": 8.56, "r²SCAN": {"site_without_the_guest": {"neighbours": "9 Ir at a mean 2.68 Å", "Voronoi_volume_A3": 15.4}, "guest_to_neighbours_A": {"Ir": [2.37, 2.49, 2.49, 2.55, 2.58, 2.81, 2.82, 2.87, 2.88]}, "guest_Voronoi_volume_A3": 14.7, "largest_move_of_the_host_A": 0.24, "guest_Bader_charge_e": 1.2, "segregation_energy_eV": -0.6}}, {"form": "in place of Ir, 2.3 Å from the plane", "such_places_per_nm2": 8.56, "r²SCAN": {"site_without_the_guest": {"neighbours": "11 Ir at a mean 2.70 Å", "Voronoi_volume_A3": 14.8}, "guest_to_neighbours_A": {"Ir": [2.49, 2.49, 2.61, 2.61, 2.67, 2.72, 2.78, 2.79, 2.85, 2.85, 2.86]}, "guest_Voronoi_volume_A3": 14.5, "largest_move_of_the_host_A": 0.1, "guest_Bader_charge_e": 1.12, "segregation_energy_eV": -0.24}}, {"form": "in place of Ir, 3.5 Å from the plane (the tightest site)", "such_places_per_nm2": 8.56, "r²SCAN": {"site_without_the_guest": {"neighbours": "12 Ir at a mean 2.71 Å", "Voronoi_volume_A3": 14.1}, "guest_to_neighbours_A": {"Ir": [2.51, 2.51, 2.57, 2.66, 2.66, 2.69, 2.76, 2.78, 2.79, 2.83, 2.84, 2.9]}, "guest_Voronoi_volume_A3": 13.9, "largest_move_of_the_host_A": 0.05, "guest_Bader_charge_e": 1.17, "segregation_energy_eV": -0.15}}, {"form": "in place of Ir, 1.1 Å from the plane (the roomiest site)", "such_places_per_nm2": 8.56, "r²SCAN": {"site_without_the_guest": {"neighbours": "10 Ir at a mean 2.75 Å", "Voronoi_volume_A3": 16.6}, "guest_to_neighbours_A": {"Ir": [2.65, 2.66, 2.68, 2.7, 2.7, 2.72, 2.73, 2.74, 2.83, 2.83]}, "guest_Voronoi_volume_A3": 16.1, "largest_move_of_the_host_A": 0.1, "guest_Bader_charge_e": 0.83, "segregation_energy_eV": -0.06}}], "lowest_form": {"segregation_energy_eV": {"r²SCAN": -0.91, "PBEsol": -0.86, "RPBE": -0.89}, "agreement": "The methods agree on the sign. In r²SCAN, PBEsol and RPBE the boundary binds the guest. They span 0.05 eV, or 5% of the largest."}, "cohesion": {"method": "The cell is parted at the weakest cut that was found for the clean boundary (others may be as weak) by 13 Å of vacuum, with a dipole correction, and relaxed. The change in the work of separation is the guest's energy on the faces less that in its lowest form at the boundary (Rice and Wang's measure), so a positive one strengthens it and a negative one embrittles it. This is ideal brittle parting, with no plasticity, and it matters only as far as the guest gathers there. r²SCAN relaxed 3 of the potential's forms on the faces.", "lab_check": "This sort passed its lab check, of the sign of a guest's effect on cohesion in metals. Most of those measurements are loose, and the size of the change is unchecked.", "with_the_guest_in_its_lowest_form_on_or_just_under_either_face": {"form": "added, 0.4 Å beyond the outermost plane of a face", "r²SCAN": {"guest_to_neighbours_A": {"Ir": [2.44, 2.48, 2.48, 2.54, 2.64, 2.64]}, "largest_move_of_the_host_A": 0.13, "guest_Bader_charge_e": 0.78, "change_in_work_function_eV": 0.0, "segregation_energy_eV": -2.07}, "change_in_work_of_separation_eV_per_guest": {"r²SCAN": -1.16, "PBEsol": -1.23, "RPBE": -0.98}, "at_this_coverage": {"r²SCAN": {"J_m2": -0.2, "percent_of_the_clean_work": -4.0}}, "agreement": "The methods agree on the sign. In r²SCAN, PBEsol and RPBE it lowers the work of separation of the boundary. They span 0.25 eV, or 20% of the largest."}, "with_the_guest_left_where_that_cut_finds_it": "the same form"}, "structure": {"about": "The lowest form at the boundary, relaxed in r²SCAN, in Å, from the guest outwards. The boundary is normal to z.", "cell": [[7.69, 6.079, 0.0], [-7.69, 6.079, 0.0], [0.0, 0.0, 27.56]], "atoms": "Si 0.00 0.00 0.00; Ir 2.05 0.18 -1.10; Ir -2.05 0.18 -1.10; Ir 0.00 1.49 1.87; Ir 0.00 -2.26 0.81; Ir -2.02 -0.48 1.38; Ir 2.02 -0.48 1.38; Ir 0.00 2.03 -1.58; Ir 0.00 -0.43 -2.79; Ir -1.95 2.53 0.17; Ir 1.95 2.53 0.17; Ir 0.00 -0.97 3.14; Ir 1.91 -2.27 -2.16; Ir -1.92 -2.27 -2.16; Ir -1.92 1.39 -3.47; Ir -3.84 -1.65 -0.36; Ir 3.84 -1.65 -0.36; Ir 1.92 1.39 -3.47; Ir -2.04 -3.70 0.17; Ir 2.05 -3.70 0.17; Ir -1.92 0.81 3.73; Ir 1.92 0.81 3.73; Ir -1.93 -2.84 2.55; Ir 1.93 -2.84 2.55; Ir 0.00 -4.06 -1.55; Ir 0.00 4.45 -0.35; Ir -3.85 1.43 1.91; Ir 3.85 1.43 1.91; Ir -1.92 3.22 2.60; Ir 1.92 3.23 2.60; Ir -3.85 2.02 -1.62; Ir 3.85 2.02 -1.62; Ir -1.91 3.79 -2.18; Ir 1.91 3.79 -2.18; Ir -3.87 -0.44 -2.84; Ir 3.87 -0.44 -2.84; Ir 0.00 -2.86 -3.97; Ir -3.86 -1.01 3.13; Ir 3.87 -1.01 3.13; Ir -1.91 -1.04 -4.60; Ir 1.91 -1.04 -4.60; Ir 0.00 -4.74 1.87; Ir 0.00 2.65 4.37; Ir 0.00 3.21 -4.03; Ir 0.00 0.79 -5.25; Ir 0.00 -3.44 4.33; Ir -1.92 -1.62 4.97; Ir 0.00 0.19 5.56; Ir 1.92 -1.62 4.97; Ir 5.76 0.13 -1.08; Ir -5.76 0.13 -1.08; Ir 0.00 5.05 3.10; Ir -5.76 -0.53 1.35; Ir 5.77 -0.53 1.35; Ir -3.84 -2.87 -4.02; Ir 3.84 -2.87 -4.02; Ir 0.00 5.65 -2.80; Ir -3.85 2.64 4.32; Ir 3.85 2.64 4.32; Ir -3.85 0.78 -5.23; Ir 3.85 0.77 -5.23; Ir 0.00 -1.67 -6.42; Ir -1.94 2.63 -5.86; Ir 1.94 2.63 -5.86; Ir -3.85 0.20 5.55; Ir 3.85 0.20 5.54; Ir -1.91 2.02 6.16; Ir 1.92 2.02 6.16; Ir -5.78 1.40 -3.43; Ir 5.79 1.40 -3.43; Ir -5.77 0.79 3.70; Ir 5.77 0.79 3.70; Ir -1.92 4.46 4.97; Ir 1.92 4.46 4.97; Ir -1.92 -3.46 -5.85; Ir 1.92 -3.46 -5.85; Ir 0.00 -2.25 6.76; Ir -1.92 0.18 -7.05; Ir 1.93 0.18 -7.05; Ir 0.00 -5.30 -5.23; Ir -5.78 -1.04 -4.64; Ir 5.78 -1.04 -4.64; Ir 1.92 -4.06 6.14; Ir -1.92 -4.06 6.14; Ir -1.92 -0.40 7.39; Ir 1.93 -0.40 7.39; Ir -3.84 -1.66 -6.43; Ir 3.84 -1.66 -6.43; Ir 0.00 3.85 6.78; Ir 0.00 4.42 -6.44; Ir 0.00 2.00 -7.66; Ir 0.00 -5.89 5.54; Ir -3.84 -2.24 6.76; Ir 3.85 -2.24 6.76; Ir 0.00 1.40 7.98; Ir 0.00 -4.08 -7.67; Ir -1.92 -2.25 -8.27; Ir 1.92 -2.25 -8.27; Ir -3.85 2.00 -7.67; Ir 3.85 2.00 -7.67; Ir 0.00 -0.43 -8.83; Ir -3.84 1.40 7.96; Ir 3.85 1.40 7.96; Ir -5.77 0.18 -7.06; Ir 5.77 0.18 -7.06; Ir 0.00 -4.69 7.95; Ir -1.92 -2.85 8.58; Ir 1.93 -2.85 8.58; Ir 0.00 -1.03 9.20; Ir -1.92 3.83 -8.28; Ir 1.93 3.83 -8.28; Ir -5.76 -0.40 7.38; Ir 5.77 -0.40 7.38; Ir -1.92 3.24 8.59; Ir 1.93 3.24 8.59; Ir -3.84 -0.44 -8.84; Ir 3.85 -0.44 -8.84; Ir -1.92 1.38 -9.48; Ir 1.93 1.38 -9.48; Ir -1.92 0.80 9.80; Ir 1.93 0.80 9.80; Ir -3.84 -1.03 9.20; Ir 3.85 -1.03 9.20; Ir 0.00 5.64 -8.84; Ir 0.01 5.05 9.20; Ir 0.00 -2.85 -10.11; Ir 0.00 3.23 -10.10; Ir 0.00 2.61 10.38; Ir -1.92 -1.05 -10.71; Ir 1.93 -1.05 -10.71; Ir 0.00 -3.47 10.37; Ir -3.84 -2.85 -10.11; Ir -5.77 1.38 -9.48; Ir 3.85 -2.85 -10.11; Ir 5.77 1.38 -9.48; Ir 0.00 0.80 -11.20; Ir -1.92 -1.66 11.01; Ir 1.93 -1.66 11.01; Ir -3.84 2.61 10.37; Ir 3.85 2.61 10.37; Ir -5.76 0.80 9.80; Ir 5.77 0.80 9.80; Ir 0.01 0.19 11.64; Ir -3.84 0.80 -11.20; Ir 3.85 0.80 -11.20; Ir -1.92 4.43 11.02; Ir 1.93 4.43 11.02; Ir -5.76 -1.05 -10.71; Ir 5.77 -1.05 -10.71; Ir -3.84 0.20 11.64; Ir 3.85 0.20 11.64; Ir -1.92 2.61 -11.93; Ir 1.93 2.61 -11.93; Ir 0.00 -5.28 -11.20; Ir 0.00 -1.54 -12.42; Ir -1.92 1.99 12.24; Ir 1.93 1.99 12.24; Ir -1.92 -3.47 -11.93; Ir 1.93 -3.47 -11.93; Ir 0.00 -2.24 12.73; Ir 0.00 -5.88 11.64; Ir -1.92 -4.09 12.24; Ir 1.93 -4.09 12.24; Ir -3.84 -1.54 -12.42; Ir 3.85 -1.54 -12.42; Ir 0.00 4.54 -12.42; Ir 0.00 3.84 12.73; Ir -3.84 -2.24 12.73; Ir 3.85 -2.24 12.73; Ir -1.92 -0.43 13.46; Ir 1.93 -0.43 13.46; Ir 0.00 1.50 -13.61; Ir -3.84 1.50 -13.61; Ir 3.85 1.50 -13.61; Ir 0.00 -4.58 -13.61; Ir -5.76 -0.43 13.46; Ir 5.77 -0.43 13.46"}, "run_times": ["relaxations with the learned potential PET-MAD, which propose the guest's sites, 3 runs (108 to 176 atoms): 82 to 368 s each on 16 vCPUs (AMD EPYC).", "r²SCAN relaxation, 3 runs (108 to 109 atoms): 135 to 158 s each on 8 vCPUs (AMD EPYC).", "r²SCAN single point, with a search for lower electronic states, in the DFT code, 2 runs (108 atoms): 302 s each on 16 vCPUs (AMD EPYC).", "PBEsol stresses of the perfect crystal, for its lattice, in the DFT code (1 atoms): 5 s on 16 vCPUs (AMD EPYC).", "PBEsol single point, with a search for lower electronic states, in the DFT code, 2 runs (108 atoms): 121 to 139 s each on 8 vCPUs (AMD EPYC).", "RPBE stresses of the perfect crystal, for its lattice, in the DFT code (1 atoms): 5 s on 16 vCPUs (AMD EPYC).", "RPBE single point, with a search for lower electronic states, in the DFT code, 2 runs (108 atoms): 145 to 169 s each on 8 vCPUs (AMD EPYC).", "r²SCAN relaxation, 2 runs (176 to 177 atoms): 16 to 17 s each on one H100.", "r²SCAN relaxation, 8 runs (176 to 177 atoms): 226 to 768 s each on 16 vCPUs (AMD EPYC).", "r²SCAN relaxation, 6 runs (176 to 177 atoms): 18 to 26 s each on one H200.", "r²SCAN single point, with a search for lower electronic states, in the DFT code, 3 runs (176 to 177 atoms): 64 to 105 s each on one H200.", "r²SCAN single point, with a search for lower electronic states, in the DFT code, 7 runs (176 to 177 atoms): 887 to 1,203 s each on 32 vCPUs (AMD EPYC).", "PBEsol single point, with a search for lower electronic states, in the DFT code, 2 runs (176 to 177 atoms): 618 to 856 s each on 16 vCPUs (AMD EPYC).", "PBEsol single point, with a search for lower electronic states, in the DFT code, 2 runs (176 to 177 atoms): 29 to 35 s each on one H200.", "RPBE single point, with a search for lower electronic states, in the DFT code, 2 runs (176 to 177 atoms): 526 to 926 s each on 16 vCPUs (AMD EPYC).", "RPBE single point, with a search for lower electronic states, in the DFT code, 2 runs (176 to 177 atoms): 31 to 36 s each on one H200."]}